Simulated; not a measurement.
{"film": "amorphous In–Ga–Zn oxide (In:Ga:Zn = 3:2:1)", "defect": "one added O", "series": "Added O atoms in amorphous In–Ga–Zn oxide (In:Ga:Zn = 3:2:1), from site to site", "method": "Plane-wave PAW DFT in our DFT code, at the one k-point (¼, ¼, ¼) and at the film's own fixed lattice. r²SCAN found the structures, with the middle of a smooth cutoff at 330 eV in the searches and then at 540 eV. HSE06, DD-PBE0 and HISS are single points at those structures, at 510 eV. DD-PBE0 has 1/ε∞ = 0.267 of exact exchange, by the film's calculated ε∞, and HISS is a double range-separated hybrid. An even number of electrons was relaxed without spin, and then tested for a lower magnetic state in r²SCAN, but in the hybrids only at a peroxide's saddles with a narrow gap. \"HSE06, relaxed\" is no single point, but has each structure converged again in HSE06. At each charge DFT relaxed starting structures about the site. Where a first round of those gave a form of the wanted sort, with an even number of electrons, a learned potential proposed more. The lowest form of that sort was taken, which needn't be the lowest in the cell. Where hops were searched, it then settled, step by step, into any lower minimum that it reaches with its charge kept, either over less than 0.2 eV or, if that minimum is no hop away, by a way no higher than its lowest hop. The film wasn't annealed about it. At −2 the added O is an oxide ion like the rest, and is taken to be the one that is left over when all O are matched to the perfect film's sites by the least movement. At 0 two O are bonded, as a peroxide. The first starts lay within about 3.5 Å of the chosen O, and were followed wherever they relaxed to. The charge −1, which has one hole within 4.2 Å of the added O, was searched from their forms. A single hole counts as trapped if two atoms have at least 0.45 of its spin in r²SCAN, by Hirshfeld's moments. r²SCAN tends to spread a hole, and to distort the film too little about it. It may find none where a hybrid would, and the hybrids' single points may bind one too weakly. That, or a missed form, would make the correlation energy U too low. So a hole was also relaxed in HSE06 directly, with the metals pushed back from one O near the defect, and the spin set there. It began from r²SCAN's lowest minimum, or from the form with no hole, and r²SCAN's starts may include its result. In \"HSE06, relaxed\", levels and comparisons between sites take the lower of the two forms, unless that hole went over 4.2 Å away. Where it's over 0.1 eV the lower, those comparisons leave out the other methods' values that involve this charge, as a film's means always do. They leave out those values in every method where HSE06's hole didn't stay at the defect, and r²SCAN's lies over 0.2 eV above one that spread or went elsewhere. A hop moves the defect by over 1.5 Å, or changes which anions are bonded to each other. It keeps its charge all the way, and in r²SCAN has a barrier back of at least 0.15 eV. Ways on which the charge leaves for a band weren't aimed at, and don't count. An oxide ion often moves by pushing on the next, so any O within 3 Å of it may make that move. But where the spare's own place moves no more than 1.5 Å, it's called a rearrangement, and isn't ranked among the ion's hops. A peroxide's paths were searched without spin, so a lower one on which its two holes part would be missed. A hop's barrier is r²SCAN's highest saddle over the start, with no zero-point energy or correction for images. Where it has several, those within 0.1 eV of that one were tested too, and some lower ones, as where its prefactor is large. So was every saddle at which a peroxide's bond is over 1.6 Å long, or shared with a third O, as the hybrids raise those. Its rate adds the waiting time over any of them that lengthens the wait by a quarter or more in some method. An untested one may still be the slowest. A rate is along that one way, and counts no time in any minimum but the start. A hop's end may fall further. A single hop may be undone, so these aren't the activation energies of diffusion. Climbing-image nudged elastic bands (NEBs) ran towards the likeliest neighbouring minima. A saddle was sought at each hump, and any that converged was relaxed down both sides, until saddles, or NEBs with no hump, joined the two ends, or a few rounds had run. The lowest hops found are given, with each sort of end in turn. Rates are from harmonic transition-state theory with quantum modes and no thermal expansion, times Skodje and Truhlar's tunnelling factor for a parabolic barrier. A prefactor is one saddle's rate divided by exp(−barrier/kT), so it includes the zero-point energy, which the barrier leaves out. Every method's rate has r²SCAN's prefactor, in which any other mode within 15 cm⁻¹ of zero counts as 15. The modes are the whole cell's, at the lower cutoff. Structures and charges are r²SCAN's. A way that was still unjoined after a few rounds of NEBs was dropped, unless those put it under every joined hop, in which case more were run. In, Ga and Zn count as bonded to O, F or N within 2.65, 2.35 and 2.5 Å, and to Cl within 0.35 more. Two anions are bonded within 2.1 Å, or 2.3 with Cl. A metal's count of O leaves out an added O₂. Its bond to O is broken or made if it passes that length by 0.15 Å on both sides.", "film's_making": "The film is modelled by 8 cubic, periodic and stoichiometric cells of 174 atoms, with no surface and no hydrogen of their own. A learned potential cooled each from a melt, at 10 K/ps from 1,900 to 700 K, at no pressure. r²SCAN relaxed the cells to zero pressure, though a cube keeps a shear stress of about 1 GPa, and aged them: it put a vacancy (neutral, and +2) or a proton at each O, or a hydride beside each metal atom, relaxed, undid that and relaxed again, and kept any form that was over 0.04 eV lower with no O–O or metal–metal bond. A wider search can still find lower ones. A sputtered or ALD film isn't made so, and its structure may differ.", "known_errors": "At 14 sites of seven such defects in two compositions, r²SCAN's search was repeated with about twice the starts and paths. Two, of F and Cl in an O's place, found lower starts and hadn't ended. Of the others' 14 lowest barriers, eight stayed within 0.05 eV, and six fell, by 3 to 23%, so a lower hop is often missed. Converged again in cells four times as large, in r²SCAN at the lower cutoff, 13 barriers moved by 0.06 eV (root mean square; 4% of their mean), and one of them by about 20%. Another, which moves 26 atoms, didn't converge there. At the same structures, 94 r²SCAN barriers, none of them O₂'s, differed in VASP by 0.05 eV (root mean square; 4% of their mean), and the oxide ion's by 9%. Against the RPA at the same structures, 131 barriers of F, Cl, N₂ and the oxide ion differed by 8% in r²SCAN, 4% in HSE06, 5% in DD-PBE0 and 14% in HISS (root mean squares, over their mean of 1.3 eV). But 31 of a peroxide were on average 5% under the RPA's in r²SCAN, and 28% over it in HSE06, 33% in DD-PBE0 and 55% in HISS. These defects' prefactors weren't tested, and nor was the harmonic approximation.", "lab_check": "We know of no measured barrier or rate that is surely this defect's, so these values are unchecked.", "cell": {"atoms": "In36 Ga24 Zn12 O102", "side_Å": 13.07, "film's_density_g/cm³": 6.15}, "site": "cell 1, site 159, an O that was chosen at random, apart from its cell's others", "charges": [{"charge": "−2", "start": {"it_is": "an oxide ion", "its_anions": [{"atom": "O", "its_metals_(and_how_many_O_each_has)": "Ga at 2.01 Å (5 O), In at 2.06 Å (6 O), In at 2.11 Å (6 O), Zn at 2.25 Å (5 O)", "Bader_charge_e": -1.29}]}, "other_charges'_lowest_forms,_with_electrons_at_the_conduction_edge": {"0": {"away_Å": 6.7, "over_this_start,_with_that_move_but_no_barrier_eV": {"r²SCAN": 0.92, "HSE06": 1.2, "DD-PBE0": 1.95, "HISS": 2.09, "HSE06, relaxed": 1.29}}, "−1": {"away_Å": 0.2, "over_this_start,_with_that_move_but_no_barrier_eV": {"r²SCAN": 0.94, "HSE06": 1.39, "DD-PBE0": 1.78, "HISS": 1.95, "HSE06, relaxed": 1.38}}}, "search": "22 relaxations at neighbouring places, 10 NEBs and 11 saddles, some of which may be the same", "hops": [{"hop": "the spare oxide ion moves on", "the_spare's_place_moves,_whichever_O_takes_it,_by_Å": 5.79, "saddles_on_the_way": 1, "film's_change": {"furthest_move": "O by 2.12 Å", "move_over_0.5_Å": "10 O, 1 In and 1 Zn", "bonds_broken": "5 In–O, 1 Ga–O and 3 Zn–O", "bonds_made": "7 In–O, 1 Ga–O and 1 Zn–O"}, "saddle": {"its_unstable_mode_moves_most": "O", "moving_O's_metals": "In at 2.08 Å (6 O), In at 2.18 Å (7 O), Zn at 2.19 Å (4 O), In at 2.49 Å (6 O)", "atoms_within_3.5_Å_of_the_moving_O_xyz": "O 0.00 0.00 0.00; In -1.78 -0.24 -1.05; In 0.68 1.80 -1.02; Zn 0.52 -0.28 2.10; In 0.47 -2.44 -0.14; O 2.47 0.17 -0.93; O 1.68 -1.70 1.44; O -1.10 0.67 2.55; O -1.06 -2.23 -1.47; O -1.38 1.79 -1.80; O -2.84 -1.36 0.61; O -0.04 3.23 0.44; Ga 3.05 -1.25 0.29", "imaginary_wavenumber_cm⁻¹": 36}, "end": {"it_is": "an oxide ion", "its_anions": [{"atom": "O", "its_metals_(and_how_many_O_each_has)": "Zn at 2.03 Å (4 O), In at 2.08 Å (6 O), In at 2.20 Å (5 O), In at 2.57 Å (6 O)", "Bader_charge_e": -1.31}]}, "end_over_the_start_eV": {"r²SCAN": 0.23, "HSE06": 0.32, "DD-PBE0": 0.32, "HISS": 0.37, "HSE06, relaxed": 0.3}, "barrier_eV": {"r²SCAN": 0.61, "HSE06": 0.64, "DD-PBE0": 0.63, "HISS": 0.64}, "barrier's_range_across_methods": {"eV": 0.03, "percent_of_their_mean": 4}, "zero-point_change_eV": 0.01, "rates": {"100 °C": {"prefactor_THz": 1.6, "log10_of_the_rate_per_second": {"r²SCAN": 3.9, "HSE06": 3.6, "DD-PBE0": 3.6, "HISS": 3.6}, "range_in_decades": 0.3}, "250 °C": {"prefactor_THz": 1.8, "log10_of_the_rate_per_second": {"r²SCAN": 6.4, "HSE06": 6.1, "DD-PBE0": 6.2, "HISS": 6.1}, "range_in_decades": 0.2}, "400 °C": {"prefactor_THz": 1.9, "log10_of_the_rate_per_second": {"r²SCAN": 7.7, "HSE06": 7.5, "DD-PBE0": 7.5, "HISS": 7.5}, "range_in_decades": 0.2}}, "notes": ["At the saddle, a run in relaxed HSE06 failed."]}, {"hop": "the spare oxide ion moves on", "the_spare's_place_moves,_whichever_O_takes_it,_by_Å": 5.38, "saddles_on_the_way": 1, "film's_change": {"furthest_move": "O by 1.99 Å", "move_over_0.5_Å": "8 O and 1 Zn", "bonds_broken": "3 In–O, 1 Ga–O and 3 Zn–O", "bonds_made": "4 In–O, 3 Ga–O and 2 Zn–O"}, "saddle": {"its_unstable_mode_moves_most": "O", "moving_O's_metals": "Ga at 1.87 Å (5 O), Ga at 1.98 Å (5 O), In at 2.13 Å (6 O)", "atoms_within_3.5_Å_of_the_moving_O_xyz": "O 0.00 0.00 0.00; Ga 1.63 0.88 -0.26; Ga -1.34 -1.44 0.16; In -0.77 1.32 1.49; O -1.69 -0.98 -1.61; Ga 1.70 -1.88 0.55; O 0.74 2.47 0.46; O 2.23 -0.33 1.40; O -1.89 -0.70 1.75; O 1.38 0.83 -2.15; O -0.01 -2.60 0.79; In -0.30 -0.12 -3.05; In -2.54 1.25 -1.42; O 2.17 -2.01 -1.29; O 0.06 0.53 3.24; O -2.74 1.75 0.69", "imaginary_wavenumber_cm⁻¹": 77}, "end": {"it_is": "an oxide ion", "its_anions": [{"atom": "O", "its_metals_(and_how_many_O_each_has)": "Ga at 1.88 Å (5 O), Zn at 2.01 Å (6 O), In at 2.06 Å (5 O)", "Bader_charge_e": -1.29}]}, "end_over_the_start_eV": {"r²SCAN": -0.06, "HSE06": -0.07, "DD-PBE0": -0.06, "HISS": -0.05, "HSE06, relaxed": -0.06}, "barrier_eV": {"r²SCAN": 0.81, "HSE06": 0.94, "DD-PBE0": 0.97, "HISS": 1.22, "HSE06, relaxed": 0.93}, "barrier's_range_across_methods": {"eV": 0.42, "percent_of_their_mean": 43}, "zero-point_change_eV": -0.07, "rates": {"100 °C": {"prefactor_THz": 26.0, "log10_of_the_rate_per_second": {"r²SCAN": 2.5, "HSE06": 0.8, "DD-PBE0": 0.3, "HISS": -3.1, "HSE06, relaxed": 0.9}, "range_in_decades": 5.6}, "250 °C": {"prefactor_THz": 19.0, "log10_of_the_rate_per_second": {"r²SCAN": 5.5, "HSE06": 4.3, "DD-PBE0": 3.9, "HISS": 1.5, "HSE06, relaxed": 4.4}, "range_in_decades": 4.0}, "400 °C": {"prefactor_THz": 17.0, "log10_of_the_rate_per_second": {"r²SCAN": 7.2, "HSE06": 6.2, "DD-PBE0": 6.0, "HISS": 4.1, "HSE06, relaxed": 6.3}, "range_in_decades": 3.1}}}], "barriers_of_the_other_hops_that_were_found,_in_r²SCAN_at_the_lower_cutoff_eV": [0.88, 0.88, 0.99, 1.33, 1.49, 1.59]}, {"charge": "0", "start": {"it_is": "a peroxide ion", "bonds": ["O–O at 1.492 Å"], "its_anions": [{"atom": "O", "its_metals_(and_how_many_O_each_has)": "In at 2.13 Å (5 O)", "Bader_charge_e": -0.66}, {"atom": "O", "its_metals_(and_how_many_O_each_has)": "In at 2.26 Å (6 O), In at 2.36 Å (6 O), In at 2.37 Å (6 O)", "Bader_charge_e": -0.75}]}, "other_charges'_lowest_forms,_with_electrons_at_the_conduction_edge": {"−1": {"away_Å": 6.7, "over_this_start,_with_that_move_but_no_barrier_eV": {"r²SCAN": 0.02, "HSE06": 0.19, "DD-PBE0": -0.17, "HISS": -0.14, "HSE06, relaxed": 0.09}}, "−2": {"away_Å": 6.7, "over_this_start,_with_that_move_but_no_barrier_eV": {"r²SCAN": -0.92, "HSE06": -1.2, "DD-PBE0": -1.95, "HISS": -2.09, "HSE06, relaxed": -1.29}}}, "search": "36 relaxations at neighbouring places, 12 NEBs and 17 saddles, some of which may be the same", "hops": [{"hop": "the O–O bond passes to another pair of O", "saddles_on_the_way": 1, "film's_change": {"furthest_move": "O by 1.41 Å", "move_over_0.5_Å": "1 O", "bonds_broken": "1 In–O", "bonds_made": "1 In–O"}, "saddle": {"its_unstable_mode_moves_most": "O", "bonds": ["O–O at 1.892 Å"], "its_anions": [{"atom": "O", "its_metals_(and_how_many_O_each_has)": "Zn at 2.19 Å (6 O), In at 2.21 Å (6 O), Ga at 2.26 Å (5 O)", "Bader_charge_e": -0.67}, {"atom": "O", "its_metals_(and_how_many_O_each_has)": "Ga at 1.85 Å (5 O), Zn at 2.11 Å (6 O), In at 2.23 Å (5 O)", "Bader_charge_e": -1.0}], "moving_O's_metals": "Zn at 2.19 Å (6 O), In at 2.21 Å (6 O), Ga at 2.26 Å (5 O)", "atoms_within_3.5_Å_of_the_moving_O_xyz": "O 0.00 0.00 0.00; O 1.79 0.23 -0.56; O -1.78 -0.46 1.12; Zn 0.83 -1.43 -1.44; In -1.21 1.83 0.21; Ga 1.73 0.85 1.18; O 0.66 2.36 1.15; O 0.26 -2.79 0.12; O 1.68 -0.62 2.36; In -0.97 -2.39 1.79; O -1.96 0.78 -2.52; O -0.77 -2.26 -2.32; O 1.31 -0.30 -3.13", "imaginary_wavenumber_cm⁻¹": 303}, "end": {"it_is": "a peroxide ion", "bonds": ["O–O at 1.499 Å"], "its_anions": [{"atom": "O", "its_metals_(and_how_many_O_each_has)": "Ga at 1.87 Å (4 O), In at 2.25 Å (5 O), Zn at 2.38 Å (6 O)", "Bader_charge_e": -0.77}, {"atom": "O", "its_metals_(and_how_many_O_each_has)": "Zn at 2.03 Å (6 O), In at 2.22 Å (6 O)", "Bader_charge_e": -0.66}]}, "end_over_the_start_eV": {"r²SCAN": 0.71, "HSE06": 0.73, "DD-PBE0": 0.73, "HISS": 0.75, "HSE06, relaxed": 0.71}, "barrier_eV": {"r²SCAN": 1.28, "HSE06": 1.72, "DD-PBE0": 1.77, "HISS": 2.08, "HSE06, relaxed": 1.7}, "barrier's_range_across_methods": {"eV": 0.8, "percent_of_their_mean": 47}, "zero-point_change_eV": -0.05, "rates": {"100 °C": {"prefactor_THz": 23.0, "log10_of_the_rate_per_second": {"r²SCAN": -4.0, "HSE06": -9.8, "DD-PBE0": -10.6, "HISS": -14.8, "HSE06, relaxed": -9.7}, "range_in_decades": 10.8}, "250 °C": {"prefactor_THz": 18.0, "log10_of_the_rate_per_second": {"r²SCAN": 0.9, "HSE06": -3.3, "DD-PBE0": -3.8, "HISS": -6.8, "HSE06, relaxed": -3.2}, "range_in_decades": 7.7}, "400 °C": {"prefactor_THz": 17.0, "log10_of_the_rate_per_second": {"r²SCAN": 3.6, "HSE06": 0.4, "DD-PBE0": 0.0, "HISS": -2.4, "HSE06, relaxed": 0.5}, "range_in_decades": 6.0}}}], "barriers_of_the_other_hops_that_were_found,_in_r²SCAN_at_the_lower_cutoff_eV": [1.37, 1.52, 1.74, 2.0, 2.04, 2.07, 2.11, 2.37], "notes": ["In r²SCAN, HSE06, DD-PBE0, HISS and relaxed HSE06, another charge's lowest form lies under the top of every hop that was found, so it may sooner change its charge in a film that has free electrons. Doing so in place may take more."]}], "note_on_the_runs": "A run of rough relaxations has up to four, with the time of all and the steps of the longest.", "run_times": ["rough r²SCAN relaxations of a search, in our DFT code, 15 runs (175 atoms): 459 to 2,816 s each on 4 vCPUs (Intel Xeon).", "rough r²SCAN bands, with their saddles and descents, in our DFT code, 22 runs (175 atoms): 143 to 3,849 s each on 4 vCPUs (AMD EPYC, AMD EPYC 9755, Intel Xeon).", "r²SCAN saddle search and single point, in our DFT code, 3 runs (175 atoms): 531 to 751 s each on 8 vCPUs (Intel Xeon).", "single points in HSE06, DD-PBE0, HISS, with the search for lower states, in our DFT code, 6 runs (175 atoms): 44 to 60 s each on one H100.", "r²SCAN relaxation and single point, in our DFT code, 3 runs (175 atoms): 183 to 235 s each on 8 vCPUs (AMD EPYC, AMD EPYC 9755).", "HSE06 relaxation and single point, in our DFT code, 3 runs (175 atoms): 27 to 33 s each on one H100.", "the whole cell's rough r²SCAN force constants, by finite differences, in our DFT code, 5 runs (175 atoms): 186 to 234 s each on one H100.", "HSE06 saddle search and single point, in our DFT code, 2 runs (175 atoms): 37 to 43 s each on one H100."]}